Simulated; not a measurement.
{"series": "A monolayer of GeSe, of SnS's type", "what_changes": "the density of added electrons", "about": "These values are gathered from the members' own records, and the series may have further members that aren't given here. A pair of members is compared in the methods that have both. The methods disagree on it if two put it in opposite orders, each by more than any stated margin, and it's otherwise too close to tell if one is within that margin. Signs are counted likewise. A percentage is null where the mean size is within the margin. Agreement between methods doesn't show that they're right.", "quantities": [{"quantity": "the energy of the top of the reversal over the polar form, in meV per cell", "methods_and_checks": ["Plane-wave PAW DFT in VASP, for free-standing layers with static nuclei, each in its method's own structure. Each layer's type of structure is assumed, and it may never have been made in that form. The top of the reversal is the highest point of the path by which every cell reverses at once, with the lattice held and with no field or carriers. The response to carriers wasn't checked against measurements in these layers. The atoms are held."], "members": [{"member": "−10×10¹³ electrons/cm²", "r²SCAN+rVV10": 341.78, "PBEsol": 22.94, "LDA": 19.5}, {"member": "−3×10¹³ electrons/cm²", "r²SCAN+rVV10": 376.63, "PBEsol": 23.19, "LDA": 19.82}, {"member": "−1×10¹³ electrons/cm²", "r²SCAN+rVV10": 386.69, "PBEsol": 22.84, "LDA": 19.61}, {"member": "0×10¹³ electrons/cm²", "r²SCAN+rVV10": 391.76, "PBEsol": 22.8, "LDA": 19.46}, {"member": "+1×10¹³ electrons/cm²", "r²SCAN+rVV10": 374.44, "PBEsol": 18.92, "LDA": 15.97}, {"member": "+3×10¹³ electrons/cm²", "r²SCAN+rVV10": 341.36, "PBEsol": 11.67, "LDA": 9.41}], "agreement": {"margin": 0.05, "all methods": {"on_each_member's_sign": {"agree": 6, "disagree": 0}, "on_each_pair's_order": {"agree": 9, "disagree": 6}}, "PBEsol against r²SCAN+rVV10": {"on_each_member's_sign": {"agree": 6, "disagree": 0}, "on_each_pair's_order": {"agree": 9, "disagree": 5, "too_close_to_tell": 1}, "mean_difference": -348.0, "mean_absolute_difference_as_percent_of_the_mean_size": 94.5, "mean_absolute_difference_in_changes_between_members_as_percent_of_their_mean_size": 91.3}, "LDA against r²SCAN+rVV10": {"on_each_member's_sign": {"agree": 6, "disagree": 0}, "on_each_pair's_order": {"agree": 10, "disagree": 4, "too_close_to_tell": 1}, "mean_difference": -351.0, "mean_absolute_difference_as_percent_of_the_mean_size": 95.3, "mean_absolute_difference_in_changes_between_members_as_percent_of_their_mean_size": 91.8}}}]}